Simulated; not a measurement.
{"formula": "Ca2Cu5Al5", "space_group": "Pmmm", "property": "Bader charges", "method": {"name": "r²SCAN, with Bader's analysis of the density", "program": "our DFT code", "known_error": "In our tests on over 100 crystals, our DFT code's and VASP's mean charges of an element differed by 0.01 e in the median, and by about 0.3 e at most, in perchlorates, where our DFT code's match a calculation with all the electrons."}, "notes": ["Sites are numbered by element in the order of the structure's list, and are given only where an element's atoms differ by 0.05 e or more.", "A Bader charge is not an oxidation state: in a salt it's usually smaller, and in an alloy it also counts how the atoms share the space.", "Our own script averages the atoms' charges, and gives any maximum of the density on a bond between two like atoms of a non-metal or metalloid to those atoms.", "Electrons between the atoms, as in an electride, count as an atom's unless the density has a maximum there."], "structure": {"cell": {"a": 4.078, "b": 5.324, "c": 9.104}, "sites": [["Ca", "1a", 0, 0, 0], ["Ca", "1g", 0, 0.5, 0.5], ["Cu", "1d", 0.5, 0, 0.5], ["Cu", "2q", 0, 0, 0.3389], ["Cu", "2r", 0, 0.5, 0.1679], ["Al", "1f", 0.5, 0.5, 0], ["Al", "4v", 0.5, 0.2498, 0.2603]], "relaxed_in": "r²SCAN", "starting_structure": "a guess, made by putting other elements into another crystal's structure, and relaxing or resizing it with learned potentials"}, "values": {"mean_charges_e": {"Ca": 1.36, "Cu": -1.24, "Al": 0.7}, "charges_of_unlike_sites_e": {"Cu1": -0.92, "Cu2": -1.08, "Cu3": -1.56, "Al1": 0.56, "Al2": 0.73}, "mean_basin_volumes_Å3": {"Ca": 13.5, "Cu": 19.7, "Al": 14.4}}, "ground_state": {"method": "r²SCAN", "program": "our DFT code", "energy_above_hull_meV_per_atom": 6, "magnetic_order": "none"}, "run_times": {"this_property": ["Our DFT code, r²SCAN single point with Bader charges (12 atoms, 432 k-points): 52 s on 4 vCPUs (AMD EPYC)."]}}